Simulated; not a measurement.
{"property": "local vibrational modes of a defect", "host": "wurtzite AlN", "formula": "AlN", "defect": "S on a site of N paired with Si on a site of Al", "symbol": "S_N–Si_Al", "charge": "+1", "space_group_of_the_host": "P6_3mc", "series": ["Local modes of Si on a site of Al paired with another defect, in wurtzite AlN", "Local modes of S_N–Si_Al in wurtzite AlN, by charge", "Local modes of S_N–Si_Al(+1) across hosts"], "method": "Every value is calculated by DFT, and not measured, in the plane-wave PAW program VASP 6.6.1, and is in the meta-GGA r²SCAN unless it's under another method's name. The cell has 72 sites, on the lattice of r²SCAN in our DFT code, with one mean-value k-point, a cutoff of 500 eV and the PAW files Al, N_GW_new, S_GW and Si. Its charge has a uniform background, and its forces no correction for that. Each run began with a rough one in PBEsol, from neutral atoms, whose mismatch in charge can set off a BRMIX warning there. The form and spin that it starts from were the lowest at this charge in HSE06, in a search of many sites, shapes and spins in our DFT code, on an earlier build, in which this charge is stable for some Fermi levels. That leaves out states whose carrier spreads into the host's bands. Such a search misses a lower form in about 4% of cases. r²SCAN relaxed that start, and moved the light atom (Si#1) by ±0.02 Å along three axes. The other force constants began as the perfect supercell's in r²SCAN, with guessed springs for new bonds. Those that a local mode needs were then calculated, by further moves along it, until at least 95% of it lay along calculated moves. That analysis is by our own code. To compare methods, the screened hybrid HSE06 and the GGAs PBEsol and RPBE were each set to relax the defect in that cell, and to move one light atom there along its stiffest axis. All keep that one lattice. Each method's own would change its values. There is no dispersion term, spin–orbit coupling, temperature or zero-point expansion of the lattice.", "lab_check": "For modes of heavier atoms, r²SCAN passed a check against 45 measured lines in semiconductors, with none in an oxide. It found no mode for one. Its harmonic values of the rest were 2.0% off on average and 9% at worst, and its changes between defects in one host were 8% off, with the right sign in 269 of the 270 that were over 3%. HSE06 was about 2% off, and PBEsol and RPBE 3 to 4% too low. Over both H and heavier atoms, 45 isotope shifts were 4.6% off. Most of the measured lines were read in abstracts, reviews and tables, and no mode in a gap of the host's bands was among them.", "known_error": "In 95 defects in oxides, nitrides and other crystals with wide gaps, a cell of about twice this size changed local modes by 0.5% on average and 2.6% at most, but for one that relaxed otherwise. A 2×2×2 k-mesh changed those of about 120 defects by 0.2% on average and 3% at most. Harder PAW files at 950 eV changed 115 defects' modes by 0.5% on average and 7% at most. Moving every atom changed three defects' by at most 0.2%. A mode near a band's edge can count as local in one cell and not in another, and one can be missed if it's weakly localised, above all in a gap, or if it lies mostly on a displaced neighbour. Under 1,000 cm⁻¹ HSE06's values, which come from its forces, are now and then rough. ", "definitions": "A local mode here lies outside the perfect crystal's phonon bands (over 1% above their top, or in a gap and 2.5% clear of them), and has at least 30% of its kinetic energy on the light atoms and their neighbours. The defect's other atoms may have modes of their own, which are given apart, and only where they were calculated and lie over 2% above the bands. The point group is that of the atoms within about 3 Å of the defect, to 0.05 Å. Modes that it makes degenerate are given as one, at their mean, since the cell's shape and its k-points can split them, and can lower the point group too. Wavenumbers are harmonic unless they're called anharmonic, and are for each element's commonest isotope. Whether a mode shows in infrared absorption or Raman scattering isn't calculated. A light atom's force constants and own wavenumbers are with every other atom held, along its three principal axes, and aren't lines of a spectrum. Its quartiles are those of the wavenumbers among which its kinetic energy along that axis is shared once all atoms move. Inside the host's bands these are rough, since they rest mostly on the perfect crystal's force constants, and are no sharp lines. A small v is a vacancy.", "notes": ["In the search this charge was stable over less than 0.15 eV of Fermi levels in HSE06, so it may not occur in equilibrium."], "structure_in_r²SCAN": {"shape": "One S lies on a 4-fold site of N, with 3 Al at 2.22 to 2.25 Å and 1 Si at 2.30 Å. One Si lies 0.57 Å from a 4-fold site of Al, with 3 N at 1.78 to 1.79 Å and 1 S at 2.30 Å. Those two atoms are 2.30 Å apart.", "point_group": "Cs", "atoms_Å": {"Si#1": "0.000 0.000 0.000", "N#2": "-0.478 1.518 -0.791", "N#3": "1.079 -1.169 -0.791", "N#4": "-0.434 -0.251 1.716", "S#5": "-1.878 -1.091 -0.753"}, "largest_force_left_eV/Å": 0.004}, "electrons_in_r²SCAN": {"net_spin_μB": 1, "moments_in_the_atoms'_spheres_μB": {"Si#1": 0.15, "N#2": 0.06, "N#3": 0.06}, "least_gap_within_one_spin_at_the_k_point_eV": 2.3, "energies_of_other_net_spins_above_it_unrelaxed_eV": {"3 μB": 5.65}}, "top_of_the_host's_phonon_bands_in_r²SCAN": "898 cm⁻¹, from the force constants of a perfect cell of 160 sites. Those lack the long-range field of the longest longitudinal optical waves, which may lie higher, or in a gap. Without that field a gap among the optical bands can also close, and a mode in it then isn't listed.", "local_modes": "In r²SCAN none was found about Si#1, whose motion is shared among the host's own modes, or only weakly localised.", "light_atoms_in_r²SCAN": [{"atom": "Si#1", "neighbours_Å": {"N#3": 1.777, "N#2": 1.777, "N#4": 1.788, "S#5": 2.299}, "principal_axes": [{"axis": "-0.51 0.86 0.02", "force_constant_eV/Å²": 31.4, "own_wavenumber_cm⁻¹": 553, "quartiles_cm⁻¹": [320, 430, 770]}, {"axis": "0.30 0.20 -0.93", "force_constant_eV/Å²": 29.6, "own_wavenumber_cm⁻¹": 536, "quartiles_cm⁻¹": [290, 430, 680]}, {"axis": "0.81 0.47 0.36", "force_constant_eV/Å²": 17.2, "own_wavenumber_cm⁻¹": 409, "quartiles_cm⁻¹": [320, 390, 460]}]}], "own_wavenumber_of_Si#1_along_its_stiffest_axis": {"by_method_cm⁻¹": {"r²SCAN": 553, "HSE06": 560, "PBEsol": 548, "RPBE": 548}, "methods'_range_as_%_of_their_mean": 2.2}, "bonds_by_method_Å": {"mean from Si#1 to N#3, N#2 and N#4": {"r²SCAN": 1.781, "HSE06": 1.777, "PBEsol": 1.781, "RPBE": 1.783}}, "host_crystal": {"primitive_cell_Å": ["3.1071 0.0000 0.0000", "-1.5536 2.6908 0.0000", "0.0000 0.0000 4.9789"], "supercell_matrices": {"72 sites": [[-3, -1, -1], [3, 1, -1], [0, -3, 1]]}}, "run_times": ["r²SCAN relaxation, force constants and local modes, in VASP, in the small cell (72 atoms): 1,742 s on 16 vCPUs (AMD EPYC).", "HSE06 relaxation and displacements, in VASP, in the small cell (72 atoms): 600 s on 32 vCPUs (AMD EPYC).", "PBEsol relaxation and displacements, in VASP, in the small cell (72 atoms): 204 s on 16 vCPUs (AMD EPYC).", "RPBE relaxation and displacements, in VASP, in the small cell (72 atoms): 237 s on 16 vCPUs (AMD EPYC).", "r²SCAN single point at another spin, in VASP, in the small cell (72 atoms): 103 s on 16 vCPUs (AMD EPYC)."]}